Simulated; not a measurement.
{"formula": "Hf2AlSn3", "space_group": "Amm2", "property": "plasma frequency and Fermi velocity", "method": {"name": "r²SCAN", "program": "The DFT code and BoltzTraP2 26.3.1", "known_error": "In our tests on 28 metals, its plasma frequencies missed the measured ones by 13% in the median and were mostly too high, most of all in the magnets Fe and FeSn, at 1.7 and 2.6 times the measured."}, "notes": ["BoltzTraP2 interpolated the bands from 302 irreducible k-points. The sums over the Fermi surface are at 300 K, without spin–orbit coupling. The plasma frequency is Drude's, unscreened. All electrons are taken to have one mean free path λ, which isn't calculated. Correlations that make electrons heavier are left out."], "structure": {"cell": {"a": 4.109, "b": 4.034, "c": 15.442}, "sites": [["Hf", "2a", 0, 0, 0], ["Hf", "2b", 0.5, 0, 0.2046], ["Al", "2a", 0, 0, 0.3504], ["Sn", "2a", 0, 0, 0.6722], ["Sn", "2b", 0.5, 0, 0.5323], ["Sn", "2b", 0.5, 0, 0.8537]], "relaxed_in": "r²SCAN", "starting_structure": "a guess, made by putting other elements into a structure that a learned potential had relaxed, and scaling its cell"}, "values": {"plasma_frequency_eV": 3.44, "rms_fermi_velocity_1e5_m_per_s": 5.82, "resistivity_times_mean_free_path_1e-16_ohm_m2": 26.9, "lowest_plasma_frequency_eV": 2.74, "highest_plasma_frequency_eV": 4.49, "resistivity_times_mean_free_path_along_best_axis_1e-16_ohm_m2": 17.5, "resistivity_times_mean_free_path_along_worst_axis_1e-16_ohm_m2": 37.7}, "ground_state": {"method": "r²SCAN", "program": "dft", "energy_above_hull_meV_per_atom": 45, "magnetic_order": "none"}, "notes_on_the_results": {"notes": ["The plasma frequency is 4.49 eV along b, 2.81 along a and 2.74 along c, with a root mean square of 3.44. On their own k-mesh, these sums have 0.29 states per eV and atom at the Fermi level.", "The resistivity times λ is 17.5 × 10⁻¹⁶ Ω m² along b, 36.1 along a and 37.7 along c, with a harmonic mean of 26.9."]}, "run_times": {"this_property": ["r²SCAN single point with band energies (6 atoms, 384 k-points, bands at 112 k-points): 27 s on 4 vCPUs (AMD EPYC).", "r²SCAN single point with band energies, 2 runs (6 atoms, 384 k-points): 11 s (bands at 302 k-points) and 14 s (bands at 320 k-points) on 16 vCPUs (AMD EPYC).", "BoltzTraP2, band interpolation and Boltzmann transport, 2 runs (6 atoms, 4 bands): 4 s (112 irreducible k-points) and 4 s (302 irreducible k-points) on 4 vCPUs (AMD EPYC).", "Together these used 9.0 vCPU-minutes."]}}